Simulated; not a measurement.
{"property": "structure and energy of a dislocation's core", "host": "ZnO", "host_structure": "wurtzite", "dislocation": "threading edge (a-type) dislocation", "burgers_vector": "1/3⟨11-20⟩, 3.24 Å long", "line": "[0001]", "glide_plane": "{1-100}", "form": "8 ring (rings as seen along the line)", "series": "The threading edge (a-type) dislocation by host and by form, and the dislocations of ZnO.", "cell": "A periodic cell of 340 atoms, 5.2 Å long along the line, has two straight dislocations of opposite sign. Each lies 18 Å from the nearest other, and the cell was strained to cancel its mean stress, except along the line.", "method": "Plane-wave PAW DFT, at 0 K, with no vibrations or spin–orbit coupling. Every run has a cutoff of 330 eV (the middle of its fade, and below the program's default for many elements) and Gaussian smearing of 0.01 eV. r²SCAN relaxed the structures, at its own lattice. The values in HSE06 and a dielectric-dependent r²SCAN hybrid (23.0% exact exchange, which is 1/ε∞ in r²SCAN) are single points on those. Each supercell's energy follows the DFT code's search for lower electronic states, magnetic ones included. Forces are under 0.005 eV/Å on a 1×1×2 k-mesh that is shifted by a quarter step. The final energies and bands are on Γ-centred meshes, of 1×1×8 in r²SCAN, and 1×1×4 in HSE06 and the dielectric-dependent r²SCAN hybrid.", "search": "Classical potentials, fitted to other crystals of this sort or to this one, relaxed 2296 starts from elasticity, some after heating. DFT relaxed 4 of their low or well-known forms. The learned potential PET-MAD then relaxed 320 random leaps from the lowest, and DFT relaxed 2 of its other forms. Only neutral, stoichiometric cells of this period were tried.", "definition": "Energies are for each Å of one dislocation, as the mean of the two. The excess is over the same atoms in the perfect crystal, and depends on this cell. The core's energy is that less the array's anisotropic elastic energy, such that a lone dipole of width d along x has 2 E_core + 2 K ln(d/b). So it depends on the choice of b as the core's radius. The excess volume is the cell's over the crystal's for the same atoms, at the crystal's length along the line. Forms are compared by the core's energy, with r²SCAN's elastic energies in every method.", "known_errors": "This kind of calculation missed its check against measurements. Only 4 of 11 HSE06 level depths were within a factor of 1.5 (median error 61%), and those of partials in CdTe, ZnSe and GaN, which charge each other in these cells, were 680–850% too deep. r²SCAN matched 9 of 11 imaged forms, no better than guessing, missing AlN's edge and GaN's mixed core. Two spacings in CdTe were 1% and 11% too wide. Energies and bond lengths are unchecked. For the lowest forms of 12 partials and Lomer dislocations, a cell with 1.8 times the atoms changed the core's energy by 0.005 eV/Å (2%) on average, and the array's HSE06 gap by 0.05 eV (5%). Split and metallic cores can change several times as much. In 19 random cases, twice as many leaps from another seed found a lower form twice, by up to 0.015 eV/Å (4%), and once missed the first search's, by 0.07 eV/Å (12%). In 58 tests of r²SCAN, PBEsol and RPBE on small cells, these settings gave forces within 0.5% of those at 600 eV with the default cores.", "excess_energy_eV_per_ang": {"r²SCAN": 1.123, "HSE06": 1.22, "dielectric-dependent r²SCAN hybrid": 1.229}, "agreement": "They span 0.106 eV/Å, or 9% of their mean size.", "in_r²SCAN": {"core_energy_eV_per_ang": 0.538, "elastic_energy_eV_per_ang": 0.584, "prefactor_K_eV_per_ang": 0.344, "excess_volume_ang3_per_ang": -1.7, "crystal": {"lattice_ang": {"a": 3.235, "c": 5.211}, "stiffness_GPa": {"C11": 211, "C12": 129, "C13": 113, "C33": 221, "C44": 38}}}, "forms": {"energy_over_r²SCAN's_lowest_form_eV_per_ang": {"8 ring (rings as seen along the line)": {"r²SCAN": 0.0, "HSE06": 0.0, "dielectric-dependent r²SCAN hybrid": 0.0}, "another bonding, which relaxed from the start 'open 10 ring' (rings as seen along the line)": {"r²SCAN": 0.049, "HSE06": 0.014, "dielectric-dependent r²SCAN hybrid": 0.048}}, "agreement": "No method puts another form more than 0.005 eV/Å below r²SCAN's lowest.", "starts_that_gave_no_form_of_their_own": {"5/7 ring": "It became like the form: another bonding, which relaxed from the start 'open 10 ring' (rings as seen along the line).", "4 ring": "It became like the form: 8 ring (rings as seen along the line)."}}, "Kohn_Sham_levels": {"about": "In eV above the perfect crystal's valence edge, as the potential at the atoms farthest from the cores places it, and at the mesh's k-points. They include the shifts from the array's strain. Where has_gap is false, bands overlap or are partly filled. bands has up to four filled and four empty ones that reach into the gap (in a magnetic cell each is one spin's), each as its lowest and highest level, its filling, and at its end nearest mid-gap its shares within 2.3 bonds of each core (where an even spread gives 0.08).", "r²SCAN": {"crystal's_gap": 1.26, "highest_filled_level": 0.18, "lowest_empty_level": 1.18, "has_gap": true}, "HSE06": {"crystal's_gap": 2.54, "highest_filled_level": 0.21, "lowest_empty_level": 2.44, "has_gap": true, "bands": [[-0.11, 0.16, 1.0, 0.31, 0.32], [-0.11, 0.21, 1.0, 0.24, 0.23], [2.44, 4.95, 0.0, 0.1, 0.1]]}, "dielectric-dependent r²SCAN hybrid": {"crystal's_gap": 3.36, "highest_filled_level": 0.2, "lowest_empty_level": 3.27, "has_gap": true}}, "structure_in_r²SCAN": {"about": "z is along the line, and y normal to {1-100}. The atoms nearest to a core are given as element, x, y and z in Å from its middle, and Löwdin charge in e (less the cell's mean). Atoms count as bonded within 1.2 times the crystal's bond, and like ones that share no unlike neighbour within 1.22 times their covalent radii's sum and 1.4 bonds (1.5 if both lack a neighbour).", "cell_ang": [[27.34, 0.0, 0.0], [1.65, 28.06, 0.0], [0.0, 0.0, 5.21]], "one of the two cores": {"period_ang": 5.21, "in_5.21_ang_of_line": {"rings_of_3_4_5_or_7_atoms": {}, "atoms_without_their_four_usual_neighbours": {"O bonded to 3 Zn": 1, "Zn bonded to 3 O": 1}}, "shortest_and_longest_bonds_ang": {"Zn–O": [1.86, 2.1]}, "least_and_greatest_bond_angle_deg": [86, 135], "least_and_greatest_Voronoi_volume_percent_over_the_crystal's": [-6.5, 8.7], "atoms": ["O -0.18 -0.16 2.01 -1.33", "Zn -0.19 -0.49 0.17 1.31", "Zn 1.27 -1.32 2.60 1.35", "O 1.27 -1.37 4.54 -1.37", "Zn -1.65 -1.28 2.60 1.36", "O -1.67 -1.33 4.55 -1.37", "Zn 1.54 1.66 2.54 1.35", "O 1.59 1.71 4.59 -1.33", "Zn 2.53 0.00 5.20 1.34", "O 2.55 0.00 1.94 -1.35", "Zn -0.23 2.54 5.21 1.33", "O -0.24 2.58 2.00 -1.32", "Zn -2.02 1.72 2.55 1.35", "O -2.06 1.75 4.59 -1.33", "Zn -2.93 0.03 5.20 1.35", "O -2.94 0.03 1.95 -1.35", "O 1.29 -3.14 1.94 -1.36", "Zn 1.31 -3.19 5.21 1.36", "O -1.68 -3.11 1.95 -1.36", "Zn -1.70 -3.16 5.21 1.36"]}}, "run_times": ["r²SCAN relaxations of a clean dipole's atoms and cell, in the DFT code, 5 runs (340 atoms): 532 to 708 s each on 16 vCPUs (AMD EPYC).", "r²SCAN single point of a clean dipole, with a search for lower electronic states, in the DFT code (340 atoms): 29 s on one H100.", "HSE06 single point of a clean dipole, with a search for lower electronic states, in the DFT code (340 atoms): 44 s on one H200.", "dielectric-dependent r²SCAN hybrid single point of a clean dipole, with a search for lower electronic states, in the DFT code (340 atoms): 65 s on one H200.", "a search for other forms of the cores, with the learned potential PET-MAD, 2 runs (340 atoms): 567 to 627 s each on 16 vCPUs (AMD EPYC).", "r²SCAN single point of the perfect supercell, with a search for lower electronic states, in the DFT code (360 atoms): 21 s on one H200.", "HSE06 single point of the perfect supercell, with a search for lower electronic states, in the DFT code (360 atoms): 36 s on one H200.", "dielectric-dependent r²SCAN hybrid single point of the perfect supercell, with a search for lower electronic states, in the DFT code (360 atoms): 54 s on one H200."]}